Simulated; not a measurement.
{"material": "Fm-3m KI(100) on I-42d MgGeP₂(100)", "family": "junctions of semiconductors and insulators", "design": {"substrate": "MgGeP2", "film": "KI", "fit": 1}, "method": "One abrupt interface between two stoichiometric slabs in vacuum, at 0 K, with the film strained to the substrate. Indices are on the axes of each space group's standard setting. Each crystal was relaxed beforehand in r²SCAN+rVV10 in VASP. The learned potential PET-MAD ranked its faces and endings, and with D3 chose the arrangement, and but for magnetic metals and some other magnets set the film's thinning and inner displacements and each slab's far face, which DFT holds as they are. r²SCAN+rVV10 in our DFT code (PAW, 480 eV, dipole correction) relaxed up to 6 Å on each side of the interface, and the same atoms of each slab alone, for up to three pairs of endings. The values are those of the pair with the highest work of separation less the cost of its two cuts, which is the potential's less what the bare slabs gain in DFT. Band edges are those of the unstrained bulk crystals in HSE06, plus any spin–orbit shift from r²SCAN in VASP, lined up by the atoms' potentials in each slab's middle, and followed to the interface along any field there.", "check_against_measurements": {"summary": "The valence offsets were compared with published measurements on 103 pairs, whatever face was measured, and the conduction offsets on 40, many of them derived from measured gaps. They were 0.91 and 0.93 eV off (root mean square). Half of the valence offsets were within 0.38 eV, but 19 missed by over 1 eV, and the worst by 3.9 eV. Sorted afterwards, those with a face that is said to be made neutral by a partly filled plane, or with a warning of a field, did no better than predicting no change, and those with a gap of over 6 eV were about 1.2 eV off. The work and the dipole are unchecked. About a fifth of the library was added after this comparison: most of its magnets, ordered alloys and semimetals, every crystal of over 24 atoms, and those with Pr, Nd or a noble gas.", "properties": {"valence offset": {"bar": "missed, with a mean error in a change of 0.92 eV, against a bar of 0.35 and 1.76 for predicting no change", "least_change_taken_as_resolved": "0.95 eV"}, "conduction offset": {"bar": "missed, with a mean error in a change of 0.70 eV, against a bar of 0.35 and 1.42 for predicting no change", "least_change_taken_as_resolved": "0.95 eV"}}}, "warnings": ["Nothing tests how far the two crystals would react in time, or whether this interface could be grown. Other faces, endings or oxygen contents can give very different values."], "caution": "Some of these results are doubtful; see the notes after them.", "substrate": {"formula": "MgGeP2", "space_group": "I-42d", "lattice_lengths_A": [5.746, 5.746, 10.588], "face": "(100)", "cells_in_the_ending": 1, "outer_planes_before_relaxing": "P₂, Mg₂Ge₂ at 1.4 Å, P₃ at 2.8 Å (the cut goes through a plane of P₄, and leaves it partly filled, with P₂)", "on_the_relaxed_bare_face": "each element's outermost atom lies at a depth of 0.0 Å for P, 1.4 Å for Ge and 1.6 Å for Mg", "hse06_gap_eV": 2.09, "r2scan_rvv10_gap_without_spin_orbit_coupling_eV": 1.67, "spin_orbit_coupling_included": true, "bare_ionisation_energy_eV": 5.74, "bare_electron_affinity_eV": 3.66}, "film": {"formula": "KI", "space_group": "Fm-3m", "lattice_lengths_A": [7.013, 7.013, 7.013], "face": "(100)", "cells_in_the_ending": 1, "outer_planes_before_relaxing": "KI, KI at 3.5 Å", "on_the_relaxed_bare_face": "each element's outermost atom lies at a depth of 0.0 Å for I and 0.1 Å for K", "note": "The lattice lengths are the unstrained crystal's, and the bare levels the strained film's.", "hse06_gap_eV": 4.71, "r2scan_rvv10_gap_without_spin_orbit_coupling_eV": 4.57, "spin_orbit_coupling_included": true, "bare_ionisation_energy_eV": 5.93, "bare_electron_affinity_eV": 1.22}, "fit": "5 cells of KI(100) on 2 of MgGeP₂(100), with [031] along [001], in 121.7 Å² and 172 atoms; the film is strained by +3.6% and −4.5% in the plane and +0.4% along its normal", "values": {"valence_offset_eV": -1.69, "conduction_offset_eV": 0.94, "work_of_separation_J_per_m2": 0.29, "shortest_distance_across_A": 2.87, "interface_dipole_eV": -1.5, "alignment": "straddling (type I), with the lower conduction edge in MgGeP₂ and the higher valence edge in MgGeP₂"}, "standard_errors": {}, "definitions": {"valence_offset_eV": "The film's valence edge less the substrate's.", "conduction_offset_eV": "The film's conduction edge less the substrate's.", "work_of_separation_J_per_m2": "The energy to part the interface into two relaxed slabs, with the film still strained.", "shortest_distance_across_A": "The shortest distance between an atom of the substrate and one of the film.", "interface_dipole_eV": "How far joining raises the film's levels against the substrate's, from where a common vacuum level puts them."}, "search": ["the learned potential PET-MAD, with D3's dispersion, relaxed 32 placings of 2 pairs of endings, and has a work of separation of 0.32 J/m² for this one", "MgGeP₂ ends, before relaxing and in one cell of its face, in P₂, Mg₂Ge₂ at 1.4 Å, P₃ at 2.8 Å (the cut goes through a plane of P₄, and leaves it partly filled, with P₂)", "KI ends, before relaxing and in one cell of its face, in KI, KI at 3.5 Å"], "other_endings": ["in the same DFT with MgGeP₂ ending in P₂, Mg₂Ge₂ at 1.6 Å, P₃ at 3.0 Å (the cut goes through a plane of P₃, and leaves it partly filled, with P₂), which ranks 0.14 J/m² behind: valence offset −1.03 eV, conduction offset +1.60 eV, dipole −0.98 eV and work of separation 0.28 J/m², with a bare ionisation energy of 5.88 eV for MgGeP₂ and I–Mg nearest across (its joined cell's furthest atom, of P, moved 1.99 Å; less sure, for states deep in a bare slab's gap, a rearranged joined cell and a rearranged bare slab)"], "bonding": "shortest distance across 2.87 Å (I–Mg, the film's atom first); contacts within 1.17 times their covalent radii and 0.7 Å of both atoms' shortest: I–Mg 1.6 per nm² at 2.87–2.88 Å, K–P 3.3 per nm² at 3.20–3.48 Å", "structure": {"cell_A": [[0.0, 10.588, 0.0], [-11.491, 0.0, 0.0], [0.0, 0.0, 53.76]], "symbols": "P P Mg Mg Ge Ge P P P P Mg Mg Ge Ge P P P P Mg Mg Ge Ge P P P P Mg Mg Ge Ge P P P P Mg Mg Ge Ge P P P P Mg Mg Ge Ge P P P P Mg Mg Ge Ge P P P P Mg Mg Ge Ge P P P P Mg Mg Ge Ge P P P P Mg Mg Ge Ge P P P P Mg Mg Ge Ge P P P P Mg Mg Ge Ge P P P P Mg Mg Ge Ge P P P P Mg Mg Ge Ge P P K I K I K I K I K I K I K I K I K I K I K I K I K I K I K I K I K I K I K I K I K I K I K I K I K I K I K I K I K I K I", "substrate_atoms": 112, "positions_from_the_learned_potential_A": [[-1.85, 5.69, 6.57], [-3.51, 4.25, 6.75], [-0.48, 0.74, 8.42], [-2.57, 7.46, 8.2], [-11.46, 5.06, 8.06], [-2.41, 2.54, 8.01], [-1.25, 3.84, 9.56], [-4.02, 1.38, 9.36], [-4.59, 6.67, 9.37], [-1.44, 9.28, 9.58], [-2.9, 5.29, 10.87], [-11.32, 2.52, 11.03], [-2.91, 10.59, 10.88], [-11.49, 7.96, 10.9], [-4.31, 9.26, 12.17], [-1.26, 6.62, 12.34], [-1.61, 1.32, 12.34], [-4.31, 3.97, 12.52], [0.0, 0.0, 13.78], [-2.87, 7.94, 13.78], [0.0, 5.29, 13.78], [-2.87, 2.65, 13.78], [-1.44, 3.97, 15.04], [-4.14, 1.32, 15.22], [-4.48, 6.62, 15.22], [-1.44, 9.26, 15.39], [-2.87, 5.29, 16.65], [0.0, 2.65, 16.65], [-2.87, 0.0, 16.65], [0.0, 7.94, 16.65], [-4.31, 9.26, 17.92], [-1.26, 6.62, 18.09], [-1.61, 1.32, 18.09], [-4.31, 3.97, 18.26], [0.0, 0.0, 19.53], [-2.87, 7.94, 19.53], [0.0, 5.29, 19.53], [-2.87, 2.65, 19.53], [-1.44, 3.97, 20.79], [-4.14, 1.32, 20.96], [-4.48, 6.62, 20.96], [-1.46, 9.28, 21.16], [-2.82, 5.33, 22.4], [-0.17, 2.48, 22.29], [-2.86, 0.01, 22.46], [-0.0, 7.98, 22.39], [-4.36, 9.34, 23.77], [-1.16, 6.69, 23.93], [-1.7, 1.37, 23.94], [-4.52, 3.93, 23.62], [-5.4, 0.61, 25.28], [-3.2, 7.49, 25.06], [-5.81, 5.06, 25.15], [-3.4, 2.53, 25.12], [-2.27, 4.18, 26.42], [-3.95, 5.66, 26.67], [-7.59, 5.69, 6.57], [-9.25, 4.25, 6.75], [-6.23, 0.74, 8.42], [-8.32, 7.46, 8.2], [-5.71, 5.06, 8.06], [-8.16, 2.54, 8.01], [-6.99, 3.84, 9.56], [-9.76, 1.38, 9.36], [-10.33, 6.67, 9.37], [-7.19, 9.28, 9.58], [-8.64, 5.29, 10.87], [-5.58, 2.52, 11.03], [-8.65, 10.59, 10.88], [-5.74, 7.96, 10.9], [-10.06, 9.26, 12.17], [-7.01, 6.62, 12.34], [-7.36, 1.32, 12.34], [-10.06, 3.97, 12.52], [-5.75, 0.0, 13.78], [-8.62, 7.94, 13.78], [-5.75, 5.29, 13.78], [-8.62, 2.65, 13.78], [-7.18, 3.97, 15.04], [-9.88, 1.32, 15.22], [-10.23, 6.62, 15.22], [-7.18, 9.26, 15.39], [-8.62, 5.29, 16.65], [-5.75, 2.65, 16.65], [-8.62, 0.0, 16.65], [-5.75, 7.94, 16.65], [-10.06, 9.26, 17.92], [-7.01, 6.62, 18.09], [-7.36, 1.32, 18.09], [-10.06, 3.97, 18.26], [-5.75, 0.0, 19.53], [-8.62, 7.94, 19.53], [-5.75, 5.29, 19.53], [-8.62, 2.65, 19.53], [-7.18, 3.97, 20.79], [-9.88, 1.32, 20.96], [-10.23, 6.62, 20.96], [-7.2, 9.29, 21.15], [-8.6, 5.29, 22.43], [-5.94, 2.47, 22.3], [-8.6, 0.02, 22.46], [-5.74, 7.99, 22.4], [-10.11, 9.34, 23.73], [-6.93, 6.71, 23.92], [-7.47, 1.35, 24.0], [-10.24, 3.84, 23.71], [-11.23, 0.46, 25.29], [-8.94, 7.54, 25.06], [-0.04, 5.05, 25.19], [-9.17, 2.45, 25.26], [-8.0, 4.22, 26.45], [-9.63, 5.71, 26.63], [-0.47, 9.3, 47.13], [-8.51, 10.36, 47.19], [-8.52, 10.36, 43.68], [-0.47, 9.3, 43.65], [-0.46, 9.3, 40.16], [-8.51, 10.35, 40.16], [-8.51, 10.35, 36.64], [-0.46, 9.3, 36.64], [-0.49, 9.29, 33.24], [-8.54, 10.32, 33.01], [-8.69, 10.31, 29.35], [-0.41, 9.68, 27.68], [-5.07, 0.83, 47.13], [-1.62, 1.89, 47.19], [-1.62, 1.89, 43.68], [-5.07, 0.83, 43.65], [-5.06, 0.83, 40.16], [-1.61, 1.88, 40.16], [-1.61, 1.88, 36.64], [-5.06, 0.83, 36.64], [-5.11, 0.81, 33.19], [-1.68, 1.83, 32.94], [-1.5, 2.24, 29.1], [-5.5, 0.43, 28.09], [-2.77, 5.06, 47.13], [-10.81, 6.12, 47.19], [-10.82, 6.12, 43.68], [-2.77, 5.07, 43.65], [-2.76, 5.06, 40.16], [-10.81, 6.12, 40.16], [-10.81, 6.12, 36.64], [-2.76, 5.06, 36.64], [-2.78, 5.05, 33.32], [-10.74, 6.17, 33.17], [-10.64, 6.07, 29.64], [-2.44, 5.28, 30.12], [-7.36, 7.18, 47.13], [-3.92, 8.24, 47.19], [-3.92, 8.24, 43.68], [-7.36, 7.18, 43.65], [-7.36, 7.18, 40.16], [-3.91, 8.24, 40.16], [-3.91, 8.24, 36.64], [-7.36, 7.18, 36.64], [-7.31, 7.16, 33.14], [-3.9, 8.29, 33.0], [-4.05, 8.02, 29.24], [-7.35, 7.23, 29.7], [-9.66, 2.94, 47.13], [-6.21, 4.0, 47.19], [-6.22, 4.0, 43.68], [-9.66, 2.95, 43.65], [-9.66, 2.94, 40.16], [-6.21, 4.0, 40.16], [-6.21, 4.0, 36.64], [-9.66, 2.94, 36.64], [-9.69, 2.94, 33.15], [-6.2, 3.96, 32.99], [-6.09, 4.05, 29.17], [-9.65, 2.84, 29.78]], "relaxed_positions_A": [[-1.85, 5.69, 6.57], [-3.51, 4.25, 6.75], [-0.48, 0.74, 8.42], [-2.57, 7.46, 8.2], [-11.46, 5.06, 8.06], [-2.41, 2.54, 8.01], [-1.25, 3.84, 9.56], [-4.02, 1.38, 9.36], [-4.59, 6.67, 9.37], [-1.44, 9.28, 9.58], [-2.9, 5.29, 10.87], [-11.32, 2.52, 11.03], [-2.91, 10.59, 10.88], [-11.49, 7.96, 10.9], [-4.31, 9.26, 12.17], [-1.26, 6.62, 12.34], [-1.61, 1.32, 12.34], [-4.31, 3.97, 12.52], [0.0, 0.0, 13.78], [-2.87, 7.94, 13.78], [0.0, 5.29, 13.78], [-2.87, 2.65, 13.78], [-1.44, 3.97, 15.04], [-4.14, 1.32, 15.22], [-4.48, 6.62, 15.22], [-1.44, 9.26, 15.39], [-2.87, 5.29, 16.65], [0.0, 2.65, 16.65], [-2.87, 0.0, 16.65], [0.0, 7.94, 16.65], [-4.31, 9.26, 17.92], [-1.26, 6.62, 18.09], [-1.61, 1.32, 18.09], [-4.31, 3.97, 18.26], [0.0, 0.0, 19.53], [-2.87, 7.94, 19.53], [0.0, 5.29, 19.53], [-2.87, 2.65, 19.53], [-1.44, 3.97, 20.79], [-4.14, 1.32, 20.96], [-4.48, 6.62, 20.96], [-1.46, 9.29, 21.14], [-2.83, 5.32, 22.4], [-0.18, 2.48, 22.29], [-2.86, 0.0, 22.46], [-0.01, 7.99, 22.39], [-4.36, 9.33, 23.77], [-1.18, 6.68, 23.89], [-1.7, 1.36, 23.94], [-4.5, 3.91, 23.62], [-5.38, 0.61, 25.29], [-3.18, 7.5, 25.07], [-5.8, 5.08, 25.13], [-3.4, 2.52, 25.13], [-2.23, 4.21, 26.41], [-3.93, 5.67, 26.65], [-7.59, 5.69, 6.57], [-9.25, 4.25, 6.75], [-6.23, 0.74, 8.42], [-8.32, 7.46, 8.2], [-5.71, 5.06, 8.06], [-8.16, 2.54, 8.01], [-6.99, 3.84, 9.56], [-9.76, 1.38, 9.36], [-10.33, 6.67, 9.37], [-7.19, 9.28, 9.58], [-8.64, 5.29, 10.87], [-5.58, 2.52, 11.03], [-8.65, 10.59, 10.88], [-5.74, 7.96, 10.9], [-10.06, 9.26, 12.17], [-7.01, 6.62, 12.34], [-7.36, 1.32, 12.34], [-10.06, 3.97, 12.52], [-5.75, 0.0, 13.78], [-8.62, 7.94, 13.78], [-5.75, 5.29, 13.78], [-8.62, 2.65, 13.78], [-7.18, 3.97, 15.04], [-9.88, 1.32, 15.22], [-10.23, 6.62, 15.22], [-7.18, 9.26, 15.39], [-8.62, 5.29, 16.65], [-5.75, 2.65, 16.65], [-8.62, 0.0, 16.65], [-5.75, 7.94, 16.65], [-10.06, 9.26, 17.92], [-7.01, 6.62, 18.09], [-7.36, 1.32, 18.09], [-10.06, 3.97, 18.26], [-5.75, 0.0, 19.53], [-8.62, 7.94, 19.53], [-5.75, 5.29, 19.53], [-8.62, 2.65, 19.53], [-7.18, 3.97, 20.79], [-9.88, 1.32, 20.96], [-10.23, 6.62, 20.96], [-7.2, 9.29, 21.15], [-8.6, 5.28, 22.43], [-5.95, 2.46, 22.31], [-8.59, 0.01, 22.46], [-5.75, 7.99, 22.4], [-10.1, 9.32, 23.73], [-6.95, 6.7, 23.89], [-7.46, 1.33, 24.01], [-10.23, 3.83, 23.72], [-11.23, 0.45, 25.27], [-8.94, 7.53, 25.07], [-0.04, 5.07, 25.16], [-9.17, 2.44, 25.27], [-7.97, 4.23, 26.45], [-9.64, 5.7, 26.62], [-0.48, 9.29, 47.12], [-8.52, 10.35, 47.19], [-8.52, 10.35, 43.67], [-0.47, 9.29, 43.65], [-0.47, 9.29, 40.16], [-8.51, 10.35, 40.16], [-8.51, 10.35, 36.64], [-0.47, 9.29, 36.64], [-0.49, 9.29, 33.2], [-8.55, 10.32, 33.04], [-8.69, 10.3, 29.31], [-0.43, 9.64, 27.7], [-5.07, 0.82, 47.12], [-1.62, 1.88, 47.19], [-1.63, 1.88, 43.67], [-5.07, 0.82, 43.65], [-5.07, 0.82, 40.16], [-1.62, 1.88, 40.16], [-1.62, 1.88, 36.64], [-5.07, 0.82, 36.64], [-5.12, 0.81, 33.15], [-1.69, 1.82, 32.98], [-1.49, 2.23, 29.05], [-5.48, 0.46, 28.15], [-2.77, 5.06, 47.12], [-10.82, 6.12, 47.19], [-10.82, 6.11, 43.67], [-2.77, 5.06, 43.65], [-2.77, 5.05, 40.16], [-10.81, 6.11, 40.16], [-10.81, 6.11, 36.64], [-2.77, 5.05, 36.64], [-2.78, 5.04, 33.31], [-10.75, 6.17, 33.19], [-10.66, 6.08, 29.62], [-2.46, 5.25, 30.13], [-7.37, 7.17, 47.12], [-3.92, 8.23, 47.19], [-3.93, 8.23, 43.67], [-7.37, 7.18, 43.65], [-7.36, 7.17, 40.16], [-3.92, 8.23, 40.16], [-3.92, 8.23, 36.64], [-7.36, 7.17, 36.64], [-7.31, 7.15, 33.11], [-3.89, 8.28, 33.03], [-4.05, 8.02, 29.22], [-7.35, 7.23, 29.69], [-9.67, 2.94, 47.12], [-6.22, 4.0, 47.19], [-6.23, 4.0, 43.67], [-9.67, 2.94, 43.65], [-9.66, 2.94, 40.16], [-6.22, 4.0, 40.16], [-6.22, 4.0, 36.64], [-9.66, 2.94, 36.64], [-9.69, 2.94, 33.13], [-6.2, 3.96, 33.03], [-6.08, 4.06, 29.17], [-9.64, 2.85, 29.77]], "largest_force_eV_per_A": 0.032}, "notes_on_the_results": {"known_limit": "Our DFT code often warns that a k-mesh, which is shifted off Γ, lacks the crystal's symmetry. For 107 bulk crystals with that warning, the HSE06 gaps were within 0.1 eV of VASP's. Its effect on the slabs is untested. ", "warnings": ["MgGeP₂'s bare levels, and so the dipole, are those of its partly filled plane, and may be far from a real surface's. So may the line-up, where the crystals hardly bond.", "The joined cell has rearranged, moving an atom of I in KI by 1.9 Å, and another search could end elsewhere."]}, "run_times": ["structure search with the learned potential PET-MAD and D3 (172 atoms): 485 s on 16 vCPUs (AMD EPYC).", "r²SCAN+rVV10 potentials and edges of a bulk crystal in our DFT code, 2 runs (2 to 8 atoms): 4 to 5 s each on 16 vCPUs (AMD EPYC).", "HSE06 band edges of a bulk crystal in our DFT code, 2 runs (2 to 8 atoms): 7 to 10 s each on 16 vCPUs (AMD EPYC).", "r²SCAN+rVV10 relaxation of a slab in our DFT code, 5 runs (60 to 172 atoms): 70 to 729 s each on 16 vCPUs (Intel Xeon).", "r²SCAN+rVV10 single point of a slab in our DFT code, 5 runs (60 to 172 atoms): 55 to 199 s each on 16 vCPUs (Intel Xeon)."]}